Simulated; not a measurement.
{"formula": "La7ReBr12", "space_group": "R-3", "property": "band gap", "method": {"name": "HSE06, without phonons or spin–orbit coupling", "program": "dft", "known_error": "In our tests HSE06 gave no result for about one crystal in 500."}, "notes": ["The remaining notes are on the crystal's structure and ground state.", "Without a U, r²SCAN+rVV10 can turn an insulating oxide or halide with moments into a metal.", "r²SCAN+rVV10 can give a metal moments that are too large, or that the real one lacks, and can choose the wrong order."], "caution": "The crystal's structure or ground state is in some doubt; see the notes after the results.", "values": {"band_gap_eV": null}, "structure": {"cell": {"a": 15.384, "c": 42.064}, "sites": [["La", "6c", 0, 0, 0.1199], ["La", "6c", 0, 0, 0.3693], ["La", "18f", 0.0424, 0.166, 0.2114], ["La", "18f", 0.0431, 0.1663, 0.7108], ["La", "18f", 0.0439, 0.1669, 0.9617], ["La", "18f", 0.0444, 0.1678, 0.4614], ["Re", "3a", 0, 0, 0], ["Re", "3b", 0, 0, 0.5], ["Re", "6c", 0, 0, 0.2494], ["Br", "18f", 0.0206, 0.5838, 0.6666], ["Br", "18f", 0.0229, 0.585, 0.4161], ["Br", "18f", 0.0235, 0.5863, 0.9157], ["Br", "18f", 0.0239, 0.589, 0.1657], ["Br", "18f", 0.0455, 0.175, 0.837], ["Br", "18f", 0.0468, 0.1745, 0.5867], ["Br", "18f", 0.05, 0.1874, 0.085], ["Br", "18f", 0.0501, 0.1895, 0.3351]], "relaxed_in": "r²SCAN+rVV10", "starting_structure": "a guess, made by putting other elements into another crystal's structure, and relaxing or resizing it with learned potentials"}, "ground_state": {"method": "r²SCAN+rVV10", "program": "dft", "energy_above_hull_meV_per_atom": 29, "band_gap_eV": 0.0, "band_gap_with_spin_orbit_eV": 0.0, "magnetic_order": "ferrimagnetic", "kind_of_order_is_decided_in_this_method": false}, "notes_on_the_results": {"notes": ["HSE06 gave no result. It could not be settled whether the bands cross in HSE06.", "The remaining notes are on the crystal's structure and ground state.", "The crystal's relaxation began in space group R-3 with 20 atoms in the primitive cell, and didn't keep that symmetry.", "The magnetic order is undecided, since the lowest states are too close to rank with confidence.", "The La ions lie on a symmetry axis and, by a rough count from the net moment, may have their d level partly filled, and no run started from a Jahn–Teller distortion that alternates from ion to ion. So r²SCAN+rVV10 could have missed a gap that needs such a distortion, or an order of the orbitals or charges."]}, "run_times": {"this_property": ["HSE06 single point with band energies (80 atoms, 4 k-points, bands at 2 k-points, spin-polarised): 8.0 min on 32 vCPUs (Intel Xeon).", "PBEsol+U single point (80 atoms, 1 k-point, spin-polarised): 1.7 min on 4 vCPUs (Intel Xeon).", "HSE06 single point (80 atoms, 4 k-points, spin-polarised): 4.1 min on 32 vCPUs (Intel Xeon).", "Together these used 6.5 vCPU-hours."]}}